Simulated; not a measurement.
{"formula": "FrMnCmSe3", "space_group": "Cmcm", "property": "magnetic ground state among collinear orders", "method": {"name": "r²SCAN+rVV10", "program": "dft", "known_error": "On compounds of Ce, Yb and the actinides in our tests, it told rightly whether a magnet has a net moment or is an antiferromagnet in 29 of 41, and gave moments to 30 of 43 that have no magnetic order."}, "notes": ["The moments are spins alone, and a site's is that within a sphere whose radius is about 0.4 of its atom's shortest bond.", "The values with spin–orbit coupling rest on a further run, with no atom moved and the spins started along c. All the others leave it out.", "Nearly all the compounds of Cm and Fr from which the hull is built are copies of like elements' compounds, so a missing competing phase is likelier than usual.", "Without a U, the gap in r²SCAN+rVV10 of a compound with moments on an open d shell can be several times too narrow."], "caution": "Some of these results are doubtful; see the notes after them.", "structure": {"cell": {"a": 4.242, "b": 16.045, "c": 11.216}, "sites": [["Fr", "4c", 0, 0.2613, 0.25], ["Mn", "4c", 0, 0.5409, 0.25], ["Cm", "4a", 0, 0, 0], ["Se", "4c", 0, 0.9496, 0.25], ["Se", "8f", 0, 0.3812, 0.5581]], "relaxed_in": "r²SCAN+rVV10", "starting_structure": "a guess, made by putting other elements into another crystal's structure, with its cell estimated from like compounds, by learned potentials and a fit to DFT's volumes"}, "values": {"magnetic_order": "antiferromagnetic", "kind_of_order_is_decided_in_this_method": true, "net_moment_μB_per_formula_unit": 0.0, "site_moments_μB": {"Mn": [4.15, -4.15], "Cm": [6.74, -6.74]}, "with_spin_orbit": {"sizes_of_spin_moments_μB": {"Mn": 4.15, "Cm": 6.57}}, "without_it_on_the_same_k_points": {"sizes_of_spin_moments_μB": {"Mn": 4.15, "Cm": 6.74}}, "list_of_orders": [{"order": "the ground state's order (spins opposed in half of the Cm–Mn pairs at 3.59 Å, all of the Cm–Cm pairs at 5.63 Å, none of the Mn–Mn pairs at 5.78 Å and half of the Cm–Mn pairs at 7.88 Å)", "energy_meV_per_magnetic_atom": -60}, {"order": "spins opposed in half of the Cm–Mn pairs at 3.59 Å, none of the Cm–Cm pairs at 5.63 Å, none of the Mn–Mn pairs at 5.78 Å and half of the Cm–Mn pairs at 7.88 Å", "energy_meV_per_magnetic_atom": -60}, {"order": "spins opposed in all of the Cm–Mn pairs at 3.59 Å, none of the Cm–Cm pairs at 5.63 Å, none of the Mn–Mn pairs at 5.78 Å and none of the Cm–Mn pairs at 7.88 Å", "energy_meV_per_magnetic_atom": -60}, {"order": "Cm opposed to Mn (spins opposed in all of the Cm–Mn pairs at 3.59 Å, none of the Cm–Cm pairs at 5.63 Å, none of the Mn–Mn pairs at 5.78 Å and all of the Cm–Mn pairs at 7.88 Å)", "energy_meV_per_magnetic_atom": -60}, {"order": "parallel spins", "energy_meV_per_magnetic_atom": 0}]}, "ground_state": {"method": "r²SCAN+rVV10", "program": "dft", "energy_above_hull_meV_per_atom": 0}, "notes_on_the_results": {"notes": ["By their coarse meshes of k-points, the list's energies can be several meV off.", "Spins are opposed in half of the Cm–Mn pairs at 3.58 Å and in all of the Cm–Cm pairs at 4.24 Å. The pairs that Se bridges at over 140° are Cm–Se–Cm at 5.61 Å (148°), all opposed.", "This is the lowest state found from 12 collinear starts. The list's distances and energies, per Mn or Cm atom, are from rougher runs with fewer k-points, on the structure relaxed from parallel spins. With the two compared states relaxed and with the full k-points, this state lies 61 meV per Mn or Cm atom below parallel spins. In rougher runs, whose k-points may differ, another magnetic order lies only 0.7 meV per Mn or Cm atom above the one that is given, and has a gap in r²SCAN+rVV10 that is about 0.7 eV narrower. The list leaves out further states, from −53 up.", "In its magnetic order, a distortion shifts atoms by up to 0.01 Å, which is averaged out in the structure that is given."]}}